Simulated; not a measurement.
{"subject": "a clean grain boundary", "material": "WSi2 (C11b)", "boundary": "Σ5 (001) twist boundary", "method": "Plane-wave PAW DFT in our DFT code, at 0 K, without vibrations or spin–orbit coupling. The cell is a periodic bicrystal of 108 atoms, with two equivalent boundaries about 15 Å apart. r²SCAN relaxed its atoms (to 0.01 eV/Å, from a shaken start in place of the program's test for saddles) and its third vector, with the other two held at r²SCAN's bulk lattice. The boundary's energy is the bicrystal's excess over the perfect crystal, on the same k-points in the plane. The work of separation is the energy to part one boundary into two faces in the same repeat, so it has no plastic work and no larger reconstruction. The faces are as the cut leaves them, and may keep part of the boundary. r²SCAN relaxed the faces on a coarser mesh, and their energy is on the bicrystal's. The values in PBEsol and RPBE are single points on r²SCAN's structures, scaled evenly to each method's own bulk volume. The bicrystal's mesh has 72 k-points, a Gaussian smearing of 0.15 eV is extrapolated to none, and the smooth cutoff's middle is 450 eV in r²SCAN, 450 eV in PBEsol and 450 eV in RPBE. The search for lower electronic states was on for these energies.", "search": "Potentials only proposed the structures. 2,273 trials, many with annealing, varied the grains' slide and the boundary's number of atoms, in repeats of up to 2 coincidence cells, at the crystal's own composition. Most ran on the learned potential NEP89, and the learned potential PET-MAD ranked the best. The first two searches, which were independent, ended on the same energy. r²SCAN relaxed 6 candidates, and this is the lowest that ended soundly, or the simplest within 0.003 J/m² plus 0.7% of it. The cut is the weakest that the potential found among 84 flat and wavy ones.", "lab_check": "Our energies of conducting compounds' boundaries have no lab check, as we found no usable measurement.", "our_tests": "These are of samples from all our crystals. Of 62 boundaries searched again, about three times as long and from other seeds, 4 fell by 3 to 5% in energy and no other by over 1%. In 30, grains 1.7 times as thick changed the energy by 1.3% on average (at most 6.5%), and the excess volume by 0.03 Å (10% of its mean). Relaxing 13 again, with no symmetry and the program's own tolerances and test for saddles, left 12 within 0.5%, while one grain of the other transformed. On six, VASP's r²SCAN was within 3% of our DFT code's in the work of separation, and in the energy within 4%, or 0.003 J/m² for a twin of 0.02.", "doubts": ["Its work of separation is an upper bound, as a larger repeat or a further search may find a weaker cut.", "Some of these results are doubtful; see the notes after them."], "geometry": {"disorientation_deg": 36.9, "lower_grain's_directions": {"x": "[310]", "y": "[-130]"}, "r²SCAN_lattice_constants_A": [3.212, 3.212, 7.804], "in_series": ["twist on (001), at 36.9° (the twist angle)"]}, "boundary_energy_J_m2": {"r²SCAN": 2.5, "PBEsol": 2.414, "RPBE": 2.109}, "r²SCAN_form": {"about": "A bond joins unlike atoms within 3.27 Å, so any between like atoms go uncounted. An atom is disturbed if its nearest shells, of twelve or more atoms, lie, as a root mean square, over a tenth of the shortest bond from their places in either grain. A hole's radius is the distance from its middle to the nearest nucleus. Counts are for one boundary.", "excess_volume_A3_per_A2": 0.56, "repeat_in_coincidence_cells": 1, "repeat's_area_A2": 51.6, "the_boundary's_plane_is": "no mirror or glide plane", "disturbed_atoms_per_nm2": 50.4, "net_bonds_missing_per_nm2": 23.3, "bonds_cut_in_separation_per_nm2": 27.1, "shortest_distances_A": {"bicrystal": {"Si–Si": 2.31, "Si–W": 2.39, "W–W": 2.96}, "bulk": {"Si–Si": 2.58, "Si–W": 2.61, "W–W": 3.21}}, "roomiest_hole's_radius_A": {"bicrystal": 2.16, "bulk": 1.74}}, "r²SCAN_sites": {"about": "The 8 most disturbed of the boundary's unlike sites, and then the bulk's.", "columns": ["element", "height_over_the_boundary_A", "in_each_repeat", "bonds", "shortest_bond_A", "mean_bond_A", "voronoi_volume_A3", "bader_charge_e"], "rows": [["Si", 0.56, 4, 4, 2.56, 2.62, 15.5, -0.15], ["Si", 0.0, 2, 6, 2.39, 2.61, 14.1, 0.0], ["W", 1.41, 4, 8, 2.54, 2.59, 14.9, 0.2], ["W", 1.51, 4, 9, 2.39, 2.6, 13.6, 0.06], ["Si", 2.7, 4, 4, 2.54, 2.59, 13.8, -0.04], ["Si", 2.67, 4, 4, 2.54, 2.61, 14.5, 0.03], ["Si", 4.03, 2, 4, 2.62, 2.62, 14.5, -0.16], ["Si", 2.68, 2, 5, 2.56, 2.61, 14.2, -0.17], ["W", "bulk", null, 10, 2.61, 2.61, 13.4, 0.1], ["Si", "bulk", null, 5, 2.61, 2.61, 13.4, -0.05]]}, "r²SCAN_other_forms": [{"repeat_in_coincidence_cells": 1, "boundary_energy_J_m2": 2.603, "excess_volume_A3_per_A2": 0.26}, {"repeat_in_coincidence_cells": 1, "boundary_energy_J_m2": 2.736, "excess_volume_A3_per_A2": 0.42}], "r²SCAN_structure": {"about": "The relaxed bicrystal, in Cartesian Å. One boundary lies at z = 14.60, and the other at about 0.", "cell": [[5.078, -5.078, 0.0], [5.078, 5.078, 0.0], [2.031, 0.0, 29.209]], "atoms": ["Si 7.11 2.16 0.00", "Si 2.03 -0.13 0.00", "Si 4.12 2.08 0.56", "Si 5.02 -0.05 0.56", "W 7.57 0.06 1.41", "W 6.65 -3.10 1.41", "W 3.64 -1.99 1.51", "W 5.50 4.02 1.51", "Si 6.56 2.02 2.67", "Si 2.58 0.01 2.67", "Si 4.57 -4.06 2.68", "Si 3.47 3.08 2.70", "Si 5.67 -1.05 2.70", "Si 7.62 0.03 4.03", "Si 6.60 -3.08 4.03", "Si 4.57 1.02 4.03", "Si 5.61 4.06 4.04", "Si 3.53 -2.03 4.04", "W 5.59 -1.02 5.34", "W 3.55 3.05 5.34", "W 4.57 -4.06 5.35", "W 6.60 2.03 5.35", "W 2.54 0.00 5.36", "Si 4.57 1.01 6.63", "Si 7.62 0.00 6.64", "Si 6.60 -3.04 6.64", "Si 3.56 -2.04 6.64", "Si 5.58 4.07 6.64", "Si 9.65 1.01 7.96", "Si 6.60 2.04 7.96", "Si 8.64 -2.04 7.96", "Si 2.54 0.00 7.96", "Si 5.59 -1.01 7.98", "W 7.61 0.00 9.25", "W 3.56 -2.03 9.25", "W 5.58 4.06 9.25", "W 4.57 1.02 9.26", "W 6.61 -3.05 9.26", "Si 9.63 1.02 10.56", "Si 6.62 2.03 10.56", "Si 5.59 -1.02 10.57", "Si 8.64 -2.00 10.57", "Si 2.53 -0.03 10.58", "Si 4.48 1.05 11.91", "Si 6.69 -3.08 11.91", "Si 5.59 4.06 11.93", "Si 7.58 -0.01 11.93", "Si 3.59 -2.02 11.94", "W 6.52 1.99 13.10", "W 9.73 1.06 13.10", "W 8.58 -1.97 13.20", "W 2.59 -0.06 13.20", "Si 6.03 -2.08 14.05", "Si 5.14 0.05 14.05", "Si 8.12 2.92 14.60", "Si 8.12 0.13 14.60", "Si 11.11 0.05 15.16", "Si 5.14 3.00 15.16", "W 3.50 -0.06 16.01", "W 7.67 -1.97 16.01", "W 4.65 -3.09 16.11", "W 6.52 1.06 16.11", "Si 7.58 3.06 17.27", "Si 8.67 -0.01 17.27", "Si 5.59 -1.02 17.28", "Si 4.48 2.00 17.30", "Si 6.69 -4.03 17.30", "Si 3.56 -0.03 18.63", "Si 7.61 -2.00 18.63", "Si 5.59 4.06 18.63", "Si 4.55 -3.05 18.65", "Si 6.62 1.02 18.65", "W 4.57 2.03 19.95", "W 6.60 -4.06 19.95", "W 5.59 -1.02 19.96", "W 7.61 3.05 19.96", "W 8.64 0.00 19.96", "Si 5.59 4.06 21.23", "Si 3.56 0.00 21.24", "Si 7.61 -2.04 21.25", "Si 4.57 -3.04 21.25", "Si 6.60 1.01 21.25", "Si 5.59 -1.01 22.56", "Si 7.61 3.04 22.57", "Si 4.57 2.04 22.57", "Si 8.63 0.00 22.57", "Si 6.60 -4.06 22.58", "W 3.55 0.00 23.85", "W 9.65 2.03 23.85", "W 6.60 1.02 23.86", "W 10.66 -1.02 23.87", "W 7.62 -2.03 23.87", "Si 7.64 3.05 25.16", "Si 5.56 -1.02 25.16", "Si 8.63 0.03 25.18", "Si 4.58 2.00 25.18", "Si 6.60 -4.06 25.18", "Si 10.58 -1.05 26.51", "Si 7.71 -2.00 26.51", "Si 6.60 1.02 26.53", "Si 3.51 0.01 26.54", "Si 9.69 2.02 26.54", "W 7.53 3.09 27.70", "W 5.67 -1.06 27.70", "W 4.52 1.97 27.80", "W 8.68 0.06 27.80", "Si 11.23 -0.05 28.65", "Si 7.05 -3.00 28.65"]}, "notes_on_the_results": {"doubts": ["Few or none of the search's random starts led straight to this form, so a lower one may well exist."]}, "run_times": ["search for the boundary's low forms, on the learned potential NEP89 (in LAMMPS) and the learned potential PET-MAD, 4 runs: 1,147 to 1,583 s each on 16 vCPUs (AMD EPYC, Intel Xeon).", "r²SCAN relaxation of the bulk, in our DFT code (3 atoms): 136 s on 16 vCPUs (AMD EPYC).", "r²SCAN relaxation of one form of the boundary, with single points of it and of the perfect crystal, in our DFT code, 4 runs (108 to 120 atoms): 351 to 858 s each on 16 vCPUs (AMD EPYC).", "r²SCAN relaxation of one form of the boundary, with single points of it and of the perfect crystal, in our DFT code, 2 runs (240 to 246 atoms): 316 to 1,143 s each on 32 vCPUs (AMD EPYC, Intel Xeon).", "r²SCAN single points of the bicrystal and the perfect crystal, in our DFT code, 3 runs (108 to 120 atoms): 351 to 477 s each on 32 vCPUs (AMD EPYC, Intel Xeon).", "search for the weakest cut, on the learned potential PET-MAD (108 atoms): 97 s on 16 vCPUs (AMD EPYC).", "r²SCAN relaxation and single point of the cleaved cell, in our DFT code (108 atoms): 659 s on 32 vCPUs (Intel Xeon).", "PBEsol relaxation of the bulk, in our DFT code (3 atoms): 106 s on 16 vCPUs (AMD EPYC).", "PBEsol single points of the bicrystal and the perfect crystal, in our DFT code (108 atoms): 285 s on 16 vCPUs (AMD EPYC).", "PBEsol single point of the cleaved cell, in our DFT code (108 atoms): 344 s on 32 vCPUs (AMD EPYC).", "RPBE relaxation of the bulk, in our DFT code (3 atoms): 105 s on 16 vCPUs (AMD EPYC).", "RPBE single points of the bicrystal and the perfect crystal, in our DFT code (108 atoms): 401 s on 16 vCPUs (AMD EPYC).", "RPBE single point of the cleaved cell, in our DFT code (108 atoms): 519 s on 32 vCPUs (Intel Xeon)."]}